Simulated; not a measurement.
{"property": "segregation of a dopant, solute or vacancy to a planar fault", "host": "IrAl", "host_structure": "B2", "fault": "antiphase boundary on (1 1 0), with a shift of 1/2[1 -1 1]", "guest": "Cu on a site of Al", "series": ["Guests on sites of Al at the antiphase boundary on (1 1 0), with a shift of 1/2[1 -1 1] in B2 IrAl"], "definition": "A segregation energy is that of the cell with the guest at a site, less that with it at the reference, 11.7 Å from the fault's middle. A negative one means that the fault binds the guest. As the clean fault relaxed, its two sides moved 0.7 Å sideways from the ideal structure's.", "method": "r²SCAN, with plane waves and PAW, in a fixed periodic cell of 132 sites, in which the faults lie 23 Å apart and the guest 8.5 Å from its images. The learned potential PET-MAD, which knows no charge, relaxed 15 starts, with the guest or its neighbours pushed off each site. r²SCAN relaxed every atom, from each ideal site, keeping each start's symmetry. The plane waves faded out smoothly about a cutoff of 570 eV, with Gaussian smearing of 0.2 eV, and energies are taken to zero width. It was relaxed on 3×3×1 k-points, and its energy is on 9×8×2. The DFT code's search for lower electronic states ran on each final structure, on the coarser mesh, and included magnetic ones. PBEsol and RPBE repeated the main sites as single points on r²SCAN's structures, at 360 and 360 eV. The structures were scaled by 0.999 for PBEsol and 1.013 for RPBE, which brings the pure host to that functional's own volume. There is no spin–orbit coupling, and no vibration or temperature. Neighbours are listed out to 3.16 Å, or to 1.22 times the nearest one's distance if that is more.", "known_errors": "These segregation energies haven't been checked against measurements. Wider or longer cells, or denser k-meshes, moved the energies of ten substitutional solutes in nonmagnetic elemental metals by 0.005 eV (5%) on average, and at most by 0.02. Larger cells weren't tried in compounds. A search with three times the starts and no symmetry changed one of 13 cases drawn at random, none of them an interstitial, by over 0.01 eV. That was Ni in TiN, by 0.06, which can leave its site in several directions. A metal's expansion is an estimate, corrected by the finer mesh's stress and a guessed stiffness, and can differ by 0.05 Å from its relaxed structure's.", "doubts": ["Some of these results are doubtful; see the notes after them."], "segregation_energy_on_the_site_nearest_the_fault's_middle_eV": {"r2SCAN": 0.776, "PBEsol": 0.718, "RPBE": 0.678}, "agreement": "The methods agree on the sign. They span 0.098, or 14% of their mean size.", "lowest_site_near_the_fault": {"height_ang": 5.33, "segregation_energy_eV": {"r2SCAN": 0.399, "PBEsol": 0.368, "RPBE": 0.356}}, "sites": [{"height_ang": 1.06, "segregation_energy_eV": {"r2SCAN": 0.776, "PBEsol": 0.718, "RPBE": 0.678}, "r2SCAN": {"without_the_guest": {"neighbours_ang": "1 Ir at 2.554, 2 Ir at 2.563, 2 Ir at 2.625, 2 Ir at 2.670, 2 Al at 2.826, 1 Al at 2.950, 2 Al at 2.994, 1 Al at 3.061", "bader_charge_e": 2.23}, "neighbours_ang": "1 Ir at 2.581, 2 Ir at 2.607, 1 Ir at 2.618, 1 Ir at 2.623, 2 Ir at 2.722, 1 Al at 2.733, 1 Al at 2.738, 1 Al at 2.916, 2 Al at 2.966, 1 Al at 3.100", "move_off_the_site_ang": 0.05, "bader_charge_e": 0.2, "segregation_on_the_coarser_mesh_eV": 0.74}}, {"height_ang": 3.19, "segregation_energy_eV": {"r2SCAN": 0.63, "PBEsol": 0.57, "RPBE": 0.56}, "r2SCAN": {"without_the_guest": {"neighbours_ang": "2 Ir at 2.535, 2 Ir at 2.590, 2 Ir at 2.597, 2 Ir at 2.641, 1 Al at 2.950, 2 Al at 2.994, 1 Al at 2.999, 1 Al at 3.018, 1 Al at 3.061", "bader_charge_e": 2.32}, "neighbours_ang": "2 Ir at 2.566, 2 Ir at 2.610, 2 Ir at 2.614, 2 Ir at 2.643, 1 Al at 2.911, 1 Al at 2.960, 2 Al at 2.969, 1 Al at 2.979, 1 Al at 3.067", "move_off_the_site_ang": 0.02, "bader_charge_e": 0.3, "segregation_on_the_coarser_mesh_eV": 0.581}}, {"height_ang": 5.33, "segregation_energy_eV": {"r2SCAN": 0.399, "PBEsol": 0.368, "RPBE": 0.356}, "r2SCAN": {"without_the_guest": {"neighbours_ang": "2 Ir at 2.547, 4 Ir at 2.593, 2 Ir at 2.616, 3 Al at 2.993, 1 Al at 2.999, 1 Al at 3.005, 1 Al at 3.018", "bader_charge_e": 2.33}, "neighbours_ang": "2 Ir at 2.592, 4 Ir at 2.615, 2 Ir at 2.622, 1 Al at 2.938, 1 Al at 2.951, 2 Al at 2.962, 1 Al at 2.980, 1 Al at 3.011", "move_off_the_site_ang": 0.03, "bader_charge_e": 0.29, "segregation_on_the_coarser_mesh_eV": 0.375}}, {"height_ang": 9.57, "segregation_energy_eV": {"r2SCAN": 0.039}, "r2SCAN": {"without_the_guest": {"neighbours_ang": "2 Ir at 2.579, 6 Ir at 2.593, 4 Al at 2.994, 2 Al at 3.000", "bader_charge_e": 2.33}, "neighbours_ang": "2 Ir at 2.611, 6 Ir at 2.620, 2 Al at 2.952, 2 Al at 2.957, 2 Al at 2.965", "move_off_the_site_ang": 0.01, "bader_charge_e": 0.29, "segregation_on_the_coarser_mesh_eV": 0.043}}, {"height_ang": 11.69, "role": "the reference", "stands_at_eV": 0.0, "r2SCAN": {"without_the_guest": {"neighbours_ang": "4 Ir at 2.588, 4 Ir at 2.593, 4 Al at 2.993, 2 Al at 2.998", "bader_charge_e": 2.33}, "neighbours_ang": "4 Ir at 2.616, 4 Ir at 2.621, 6 Al at 2.957", "move_off_the_site_ang": 0.0, "bader_charge_e": 0.29}}], "relaxation_volume_at_the_reference_from_the_cell's_pressure_r2SCAN_ang3": -1.9, "clean_fault_r2SCAN": {"energy_mJ_per_m2": 576, "expansion_along_the_normal_ang": 0.19, "volume_for_each_site_ang3": 13.52}, "perfect_crystal_r2SCAN": {"space_group": "Pm-3m (221)", "unstrained_cell_to_which_the_indices_refer": {"a_ang": 2.994, "b_ang": 2.994, "c_ang": 2.994, "alpha": 90.0, "beta": 90.0, "gamma": 90.0}, "bulk_modulus_at_fixed_shape_and_sites_GPa": 250}, "structures_r2SCAN": {"about": "The atoms are those nearest the guest, in Å from it, with z along the fault's normal.", "cell_ang": [[0.0, 8.467, 0.0], [-8.981, 0.0, 0.0], [-1.497, 0.723, 23.471]], "at_a_height_of_1.06_ang": ["Cu 0.000 0.000 0.000", "Ir -0.003 1.172 -2.300", "Ir -1.515 -2.114 0.139", "Ir 1.515 -2.118 0.140", "Ir 1.494 2.147 0.113", "Ir -1.498 2.151 0.110", "Ir -1.504 -0.123 2.264", "Ir 1.504 -0.122 2.266", "Al 1.463 -0.933 -2.112", "Al -1.469 -0.932 -2.114", "Al -0.002 1.970 2.151", "Al 2.964 -0.017 0.059", "Al -2.965 -0.015 0.060", "Al 0.000 -2.217 2.167", "Ir -0.002 -3.102 -2.240", "Ir 2.978 1.125 -2.235", "Ir -2.982 1.127 -2.235", "Al 2.982 2.001 2.170", "Al -2.984 2.000 2.169", "Al 1.498 3.293 -2.160", "Al -1.504 3.294 -2.160", "Al 0.000 4.220 0.051", "Al -0.001 -0.131 4.311", "Al 2.995 -2.236 2.182", "Al -2.997 -2.236 2.182", "Ir -0.002 -0.877 -4.366", "Al 1.500 1.246 -4.302", "Al -1.505 1.246 -4.302"], "at_the_reference": ["Cu 0.000 0.000 0.000", "Ir -1.510 0.001 2.135", "Ir 1.510 -0.001 -2.135", "Ir 1.511 0.001 2.137", "Ir -1.511 -0.001 -2.137", "Ir 1.511 -2.142 0.000", "Ir 1.510 2.142 0.001", "Ir -1.510 -2.142 -0.001", "Ir -1.511 2.142 0.000", "Al 0.000 -2.091 -2.092", "Al 0.000 2.091 2.092", "Al 2.957 0.000 0.000", "Al -2.957 0.000 0.000", "Al 0.000 -2.092 2.091", "Al 0.000 2.092 -2.091", "Al 2.990 -2.117 2.113", "Al 2.990 -2.116 -2.114", "Al 2.990 2.116 2.114", "Al 2.990 2.117 -2.113", "Al -2.990 -2.117 2.113", "Al -2.990 -2.116 -2.114", "Al -2.990 2.116 2.114", "Al -2.990 2.117 -2.113", "Al -0.001 -0.004 4.234", "Al 0.001 0.004 -4.234", "Al 0.000 4.234 0.000"]}, "notes_on_the_results": {"doubts": ["The two farthest sites differ by 0.039 eV, or 5% of the largest energy near the fault, so the reference is that uncertain."]}, "run_times": ["r²SCAN relaxation of the perfect crystal, in the DFT code (2 atoms): 17 s on 8 vCPUs (AMD EPYC).", "a search of a boundary's structures on the learned potential PET-MAD (22 atoms): 32 s on 16 vCPUs (AMD EPYC).", "r²SCAN relaxation of a fault, with single points of it and of the perfect crystal, in the DFT code (22 atoms): 722 s on 16 vCPUs (AMD EPYC).", "a search of a guest's sites and forms on the learned potential PET-MAD (132 atoms): 40 s on 16 vCPUs (AMD EPYC).", "r²SCAN runs of the wide cell without a guest, in the DFT code, 2 runs (132 atoms): 423 to 1,190 s each on 16 vCPUs (AMD EPYC 9755, Intel Xeon).", "r²SCAN relaxation and single point of a guest at one site, in the DFT code, 4 runs (132 atoms): 821 to 1,861 s each on 32 vCPUs (AMD EPYC, AMD EPYC 9755, Intel Xeon).", "r²SCAN relaxation and single point of a guest at one site, in the DFT code (132 atoms): 2,242 s on 16 vCPUs (Intel Xeon).", "PBEsol search for the perfect crystal's volume, in the DFT code (2 atoms): 5 s on 8 vCPUs (AMD EPYC).", "PBEsol single points on r²SCAN's structures, in the DFT code, 4 runs (132 atoms): 602 to 991 s each on 16 vCPUs (AMD EPYC, AMD EPYC 9755, Intel Xeon, Intel Xeon 6975P-C).", "RPBE search for the perfect crystal's volume, in the DFT code (2 atoms): 6 s on 8 vCPUs (AMD EPYC).", "RPBE single points on r²SCAN's structures, in the DFT code, 4 runs (132 atoms): 591 to 798 s each on 16 vCPUs (AMD EPYC, Intel Xeon 6975P-C)."]}